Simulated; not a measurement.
{"film": "amorphous Ga–Zn oxide (Ga:Zn = 1:1)", "defect": "an added N₂ molecule", "series": "N₂ molecules in amorphous Ga–Zn oxide (Ga:Zn = 1:1), from site to site", "method": "Plane-wave PAW DFT in our DFT code, at the one k-point (¼, ¼, ¼) and at the film's own fixed lattice. r²SCAN found the structures, with the middle of a smooth cutoff at 330 eV in the searches and then at 540 eV. HSE06, DD-PBE0 and HISS are single points at those structures, at 510 eV. DD-PBE0 has 1/ε∞ = 0.306 of exact exchange, by the film's calculated ε∞, and HISS is a double range-separated hybrid. An even number of electrons was relaxed without spin, and then tested for a lower magnetic state in r²SCAN, but not in the hybrids. \"HSE06, relaxed\" is no single point, but has each structure converged again in HSE06. At each charge DFT relaxed starting structures about the site. Where a first round of those gave a form of the wanted sort, with an even number of electrons, a learned potential proposed more. The lowest form of that sort was taken, which needn't be the lowest in the cell. Where hops were searched, it then settled, step by step, into any lower minimum that it reaches with its charge kept, either over less than 0.2 eV or, if that minimum is no hop away, by a way no higher than its lowest hop. The film wasn't annealed about it. Only whole, neutral N₂ was searched. The first starts lay within about 3.5 Å of the chosen O, and were followed wherever they relaxed to. No dispersion correction was added, which would lower a molecule's energy in the film. Its turning and rattling are treated as harmonic vibrations, which is crude in a wide void. A formation energy counts from the free molecule at rest. The edges are from a 2×2×2 mesh through Γ. Electrons that spread over more than a quarter of the atoms are the band's, and give no value. Atoms' charges and spins, lengths and harmonic wavenumbers are r²SCAN's, the last with all but the defect's own atoms held. A free energy adds the ideal gases, those atoms' modes and an O₂'s spin states, less the chosen O's three modes for each O of the film that those atoms include or replace, and no other change in the film's vibrations or edges. To see whether the glass itself had relaxed, each of r²SCAN's forms was undone and relaxed, which can miss a gain. A form one hop away wasn't, and may include one. It's the end of a hop that was recorded, and others may end lower. In, Ga and Zn count as bonded to O, F or N within 2.65, 2.35 and 2.5 Å, and to Cl within 0.35 more. Two anions are bonded within 2.1 Å, or 2.3 with Cl. A metal's count of O leaves out an added O₂. Its bond to O is broken or made if it passes that length by 0.15 Å on both sides. Coordinates are in Å from the middle of the defect's anions, or from the O that has most of a lone hole, as are a form's distances to the chosen site and to other forms. The film's change leaves out any atom that is added or taken out, with its bonds.", "film's_making": "The film is modelled by 8 cubic, periodic and stoichiometric cells of 162 atoms, with no surface and no hydrogen of their own. A learned potential cooled each from a melt, at 10 K/ps from 1,900 to 700 K, at no pressure. r²SCAN relaxed the cells to zero pressure, though a cube keeps a shear stress of about 1 GPa, and aged them: it put a vacancy (neutral, and +2) or a proton at each O, or a hydride beside each metal atom, relaxed, undid that and relaxed again, and kept any form that was over 0.04 eV lower with no O–O or metal–metal bond. A wider search can still find lower ones. A sputtered or ALD film isn't made so, and its structure may differ.", "known_errors": "At 30 sites of ten such defects in three compositions, r²SCAN's search was repeated with up to twice the starts and other random shakes. Of their 55 forms, 51 kept their energy within 0.05 eV. The other four differed by 0.3 to 0.5 eV (20 to 35% of r²SCAN's mean gap), two each way, so a search can miss a lower form. In cells four times as large, relaxed again in r²SCAN at the lower cutoff and with no new search, 55 formation energies moved by 0.13 eV, and 39 levels by 0.12 (root mean squares; both about 9% of that gap). Those of charged added O, of two holes and of two trapped electrons moved by up to 0.5. At the same structures, 16 r²SCAN levels differed in VASP by 0.04 eV, and 47 formation energies by 0.08 (root mean squares; 3 and 6% of that gap).", "lab_check": "No energy or level of this defect in an amorphous film was compared with a measurement, so those and their trends with composition are unchecked.", "cell": {"atoms": "Ga36 Zn36 O90", "side_Å": 12.64, "film's_density_g/cm³": 5.17}, "site": "cell 4, site 159, an O that was chosen beside its cell's widest void", "cell's_gap_eV": {"r²SCAN": 1.6, "HSE06": 2.83, "DD-PBE0": 4.1, "HISS": 3.76, "HSE06, relaxed": 2.86}, "charges": [{"charge": "0", "starting_structures": "27", "it_is": "an N₂ molecule", "bonds": ["N–N at 1.095 Å"], "its_anions": [{"atom": "N", "its_metals_(and_how_many_O_each_has)": "Zn at 2.33 Å (5 O)", "Bader_charge_e": -0.07}, {"atom": "N", "its_metals_(and_how_many_O_each_has)": "none", "Bader_charge_e": -0.02}], "from_the_chosen_site_Å": 5.39, "film's_change": {"furthest_move": "Zn by 0.17 Å"}, "atoms_within_3.5_Å_xyz": "N -0.11 -0.17 0.51; N 0.11 0.17 -0.51; Zn 1.95 1.89 -0.04; O -0.89 -2.53 -0.40; Zn 1.12 -0.86 2.36; O 0.27 2.69 0.62; O -2.04 1.59 -1.05; O 2.43 0.55 1.52; Zn -2.54 -1.48 -0.77; O 2.13 -2.02 0.88; Ga 0.85 -2.95 -0.21; O -2.86 -0.69 0.98; O 2.81 0.60 -1.17; Ga -1.50 2.85 0.19; Ga -1.08 1.65 -2.61; Ga 3.30 -0.69 0.10; O -0.50 0.13 -3.34; Zn -1.92 -1.84 2.16; O -0.16 -2.38 2.48", "its_own_atoms'_wavenumbers_cm⁻¹": [2368, 258, 232, 222, 157, 112], "formation_energy_eV": {"r²SCAN": 0.77, "HSE06": 1.17, "DD-PBE0": 1.12, "HISS": 1.02, "HSE06, relaxed": 1.17}, "to_add_for_a_free_energy_eV": {"against": "1 bar of N₂", "100 °C": 0.6}}], "note_on_the_runs": "A run of rough relaxations has up to four, with the time of all and the steps of the longest.", "run_times": ["rough r²SCAN relaxations of a search, in our DFT code, 8 runs (162 to 164 atoms): 92 to 995 s each on 4 vCPUs (AMD EPYC, Intel Xeon).", "relaxations with a learned potential, and not DFT (164 atoms): 5 s on one shared H100.", "r²SCAN relaxation and single point, in our DFT code (164 atoms): 607 s on 8 vCPUs (Intel Xeon).", "single points in HSE06, DD-PBE0, HISS, with the search for lower states, in our DFT code (164 atoms): 60 s on one H100.", "HSE06 relaxation and single point, in our DFT code (164 atoms): 25 s on one H100.", "r²SCAN force constants by finite differences, in our DFT code, 2 runs (162 to 164 atoms): 321 to 443 s each on 8 vCPUs (AMD EPYC, Intel Xeon).", "the molecule N₂ in each method, with its modes, in our DFT code (2 atoms): 127 s on 8 vCPUs (AMD EPYC).", "rough r²SCAN relaxations of a search, in our DFT code (162 atoms): 8 s on one H200.", "r²SCAN relaxation and single point, in our DFT code (162 atoms): 13 s on one H200.", "single points in HSE06, DD-PBE0, HISS, with the search for lower states, in our DFT code (162 atoms): 40 s on one H200.", "HSE06 relaxation and single point, in our DFT code (162 atoms): 18 s on one H200.", "single points in r²SCAN, HSE06, DD-PBE0, HISS, with the search for lower states, in our DFT code (162 atoms): 104 s on one H200.", "single points in HSE06, with the search for lower states, in our DFT code (162 atoms): 31 s on one H200."]}